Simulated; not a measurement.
{"formula": "SrLaIr4Ge4", "space_group": "P4/mmm", "property": "orbital make-up of the electronic states", "method": {"name": "r²SCAN, with Löwdin's projections of the states", "program": "our DFT code", "known_error": "In our tests on 61 crystals, our DFT code and VASP agreed within 0.05 eV on a centre and 1 point on a share nine times in ten, but another choice of orbitals often changes a share by 10 to 60% of itself, and typically moves a centre by 0.1 eV, or by 0.3 for an early metal's d and 0.7 for a metal's p."}, "notes": ["Our DFT code projects the states on free atoms' orbitals, made orthogonal by Löwdin's method, and our own script averages over energy, so counts and shares are approximate.", "A shell's centre is the mean energy of the middle 80% of its filled states, over all its element's atoms, and its marks are the means around their 10% and 90% points. Its count includes its share of the bonds, so a formally empty shell has one too.", "Energies are from the Fermi level, and states are counted down to −12 eV, or −17 for La 5d, Ge 4s and Ge 4p. A shell may have gaps between its marks, so its centre is a mean and needn't be a level. Weight in a distant band can pull a mark far out, and the centre too.", "Densities of states are of both spins, and are converged to about 5%, except beside narrow peaks and in dips. Those at the Fermi level are averaged over about 0.1 eV, so beside a steep edge they take in its tail.", "The rest of the states lies in shells that aren't named, such as most elements' outer s, or in no orbital, as between the atoms. Most metals' empty p shells aren't projected on, so their neighbours' counts and shares take in part of that weight.", "The empty d shell of Sr is projected on for the shares, and not for the counts.", "The d shells of Sr and La are wide enough to take in part of the neighbours' states, so their weight in the filled states and at the Fermi level can be too high.", "The f shell of La is empty in the free atom, so its count is mixed in from other states, and its weight in the filled states and at the Fermi level depends much on the projection.", "These states are calculated without spin–orbit coupling, which would split Ir 5d."], "values": {"filled_shells": {"La 5d": {"electrons_per_atom": 2.1, "centre_eV": -3.22, "lower_mark_eV": -8.7, "upper_mark_eV": -0.4}, "La 4f": {"electrons_per_atom": 0.2, "centre_eV": -2.33, "lower_mark_eV": -5.8, "upper_mark_eV": -0.3}, "Ir 5d": {"electrons_per_atom": 8.1, "centre_eV": -3.31, "lower_mark_eV": -5.7, "upper_mark_eV": -1.5}, "Ge 4s": {"electrons_per_atom": 1.4, "centre_eV": -9.65, "lower_mark_eV": -11.1, "upper_mark_eV": -3.7}, "Ge 4p": {"electrons_per_atom": 2.9, "centre_eV": -4.13, "lower_mark_eV": -6.6, "upper_mark_eV": -1.3}}, "states_at_the_fermi_level_per_eV_per_atom": 0.38, "mean_states_per_eV_per_atom_in_ranges_from_the_fermi_level": {"−1.5 to 0 eV": 0.4, "−0.3 to 0 eV": 0.38, "0 to 0.3 eV": 0.35, "0 to 1.5 eV": 0.56}, "shares_at_the_fermi_level_percent": {"Ir 5d": 31, "La 5d": 22, "Ge 4p": 20, "Sr 4d": 11, "Ge 4s": 3, "La 4f": 2, "the rest": 11}, "states_at_the_fermi_level_per_eV_per_atom_of_its_element": {"Sr 4d": 0.41, "La 5d": 0.86, "La 4f": 0.078, "Ir 5d": 0.3, "Ge 4s": 0.032, "Ge 4p": 0.19}}, "structure": {"cell": {"a": 4.201, "c": 10.664}, "sites": [["Sr", "1a", 0, 0, 0], ["La", "1d", 0.5, 0.5, 0.5], ["Ir", "4i", 0, 0.5, 0.2533], ["Ge", "2g", 0, 0, 0.3728], ["Ge", "2h", 0.5, 0.5, 0.1296]], "relaxed_in": "r²SCAN", "starting_structure": "a guess, made by putting other elements into another crystal's structure, and relaxing or resizing it with learned potentials"}, "ground_state": {"method": "r²SCAN", "program": "our DFT code", "energy_above_hull_meV_per_atom": 14, "magnetic_order": "none"}, "notes_on_the_results": {"notes": ["Within 1.5 eV of the Fermi level the density of states, per eV and atom and averaged over about 0.1 eV, is highest (1.18) at +1.00 eV. It stays above half of that from +0.83 to +1.33 eV. Within 1.5 eV of the Fermi level it is lowest (0.26) at −0.55 eV."]}, "run_times": {"this_property": ["Our DFT code, r²SCAN single point with density of states, 2 runs (10 atoms, 324 k-points, 1,792-point k-mesh for the density of states): 25 to 26 s each on 16 vCPUs (AMD EPYC).", "Of these, the runs added for the analysis of the shells (methods run: r²SCAN) used 6.9 vCPU-minutes.", "Of these, the runs added for the analysis of the Fermi level (methods run: r²SCAN) used 6.7 vCPU-minutes.", "A calculation may also rest on runs that weren't added for it."]}}